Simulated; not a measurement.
{"material": "Pmc2₁ AlGaN₂(010) [wurtzite (10-10)] on P6₃/mmc BN(0001)", "family": "junctions of semiconductors and insulators", "design": {"substrate": "BN", "film": "AlGaN2", "fit": 1}, "method": "One abrupt interface between two stoichiometric slabs in vacuum, at 0 K, with the film strained to the substrate. Indices are on the axes of each space group's standard setting. Each crystal was relaxed beforehand in r²SCAN+rVV10 in VASP. The learned potential PET-MAD ranked its faces and endings, and with D3 chose the arrangement, and but for magnetic metals and some other magnets set the film's thinning and inner displacements and each slab's far face, which DFT holds as they are. r²SCAN+rVV10 in our DFT code (PAW, 480 eV, dipole correction) relaxed up to 6 Å on each side of the interface, and the same atoms of each slab alone, for up to three pairs of endings. The values are those of the pair with the highest work of separation less the cost of its two cuts, which is the potential's less what the bare slabs gain in DFT. Band edges are those of the unstrained bulk crystals in HSE06, plus any spin–orbit shift from r²SCAN in VASP, lined up by the atoms' potentials in each slab's middle, and followed to the interface along any field there.", "check_against_measurements": {"summary": "The valence offsets were compared with published measurements on 103 pairs, whatever face was measured, and the conduction offsets on 40, many of them derived from measured gaps. They were 0.91 and 0.93 eV off (root mean square). Half of the valence offsets were within 0.38 eV, but 19 missed by over 1 eV, and the worst by 3.9 eV. Sorted afterwards, those with a face that is said to be made neutral by a partly filled plane, or with a warning of a field, did no better than predicting no change, and those with a gap of over 6 eV were about 1.2 eV off. The work and the dipole are unchecked. About a fifth of the library was added after this comparison: most of its magnets, ordered alloys and semimetals, every crystal of over 24 atoms, and those with Pr, Nd or a noble gas.", "properties": {"valence offset": {"bar": "missed, with a mean error in a change of 0.92 eV, against a bar of 0.35 and 1.76 for predicting no change", "least_change_taken_as_resolved": "0.95 eV"}, "conduction offset": {"bar": "missed, with a mean error in a change of 0.70 eV, against a bar of 0.35 and 1.42 for predicting no change", "least_change_taken_as_resolved": "0.95 eV"}}}, "warnings": ["Under this face, AlGaN₂'s ordered cell has planes with unlike shares of Ga and Al, where a random alloy's are alike. So its bare levels and the values belong to this ordering and ending, and needn't be the alloy's.", "AlGaN₂ is a small ordered cell, which stands for a crystal whose mixed atoms are usually disordered. Its gap and band edges may differ from a random one's by a few tenths of an eV.", "Nothing tests how far the two crystals would react in time, or whether this interface could be grown. Other faces, endings or oxygen contents can give very different values."], "substrate": {"formula": "BN", "space_group": "P6_3/mmc", "lattice_lengths_A": [2.502, 2.502, 6.471], "face": "(0001)", "cells_in_the_ending": 1, "outer_planes_before_relaxing": "BN, BN at 3.2 Å", "on_the_relaxed_bare_face": "each element's outermost atom lies at a depth of 0.0 Å for B and 0.0 Å for N", "hse06_gap_eV": 5.52, "r2scan_rvv10_gap_without_spin_orbit_coupling_eV": 4.72, "spin_orbit_coupling_included": false, "bare_ionisation_energy_eV": 6.58, "bare_electron_affinity_eV": 1.07}, "film": {"formula": "AlGaN2", "space_group": "Pmc2_1", "lattice_lengths_A": [3.141, 5.435, 5.088], "face": "(010)", "cells_in_the_ending": 1, "outer_planes_before_relaxing": "GaN, AlN at 0.9 Å, AlN at 2.7 Å", "on_the_relaxed_bare_face": "each element's outermost atom lies at a depth of 0.0 Å for N, 0.2 Å for Ga and 0.7 Å for Al", "note": "The lattice lengths are the unstrained crystal's, and the bare levels the strained film's.", "hse06_gap_eV": 4.39, "r2scan_rvv10_gap_without_spin_orbit_coupling_eV": 3.55, "spin_orbit_coupling_included": true, "bare_ionisation_energy_eV": 6.79, "bare_electron_affinity_eV": 2.4}, "fit": "4 cells of AlGaN₂(010) on 12 of BN(0001), with [001] along [11-20], in 65.1 Å² and 272 atoms; the film is strained by +3.5% and −1.6% in the plane and −0.7% along its normal", "values": {"valence_offset_eV": 0.02, "conduction_offset_eV": -1.11, "work_of_separation_J_per_m2": 0.33, "shortest_distance_across_A": 1.78, "interface_dipole_eV": 0.22, "alignment": "between types I and II, as the two valence edges are nearly level"}, "standard_errors": {}, "definitions": {"valence_offset_eV": "The film's valence edge less the substrate's.", "conduction_offset_eV": "The film's conduction edge less the substrate's.", "work_of_separation_J_per_m2": "The energy to part the interface into two relaxed slabs, with the film still strained.", "shortest_distance_across_A": "The shortest distance between an atom of the substrate and one of the film.", "interface_dipole_eV": "How far joining raises the film's levels against the substrate's, from where a common vacuum level puts them."}, "search": ["the learned potential PET-MAD, with D3's dispersion, relaxed 32 placings, and has a work of separation of 0.31 J/m² for this one", "BN ends, before relaxing and in one cell of its face, in BN, BN at 3.2 Å", "AlGaN₂ ends, before relaxing and in one cell of its face, in GaN, AlN at 0.9 Å, AlN at 2.7 Å", "AlGaN₂'s indices are on its ordered cell's axes, and its (010) is the (10-10) face of its parent wurtzite"], "other_endings": [], "bonding": "shortest distance across 1.78 Å (N–B, the film's atom first); contacts within 1.17 times their covalent radii and 0.7 Å of both atoms' shortest: N–B 1.5 per nm² at 1.78 Å", "structure": {"cell_A": [[-5.005, 0.0, 0.0], [0.0, -13.002, 0.0], [0.0, 0.0, 53.76]], "symbols": "B N B N B N B N B N B N B N B N B N B N B N B N B N B N B N B N B N B N B N B N B N B N B N B N B N B N B N B N B N B N B N B N B N B N B N B N B N B N B N B N B N B N B N B N B N B N B N B N B N B N B N B N B N B N B N B N B N B N B N B N B N B N B N B N B N B N B N B N B N B N B N B N Ga N Al N N Al N Ga Ga N Al N N Al N Ga Ga N Al N N Al N Ga Ga N Al N N Al N Ga Ga N Al N N Al N Ga Ga N Al N N Al N Ga Ga N Al N N Al N Ga Ga N Al N N Al N Ga Ga N Al N N Al N Ga Ga N Al N N Al N Ga Ga N Al N N Al N Ga Ga N Al N N Al N Ga Ga N Al N N Al N Ga Ga N Al N N Al N Ga Ga N Al N N Al N Ga Ga N Al N N Al N Ga", "substrate_atoms": 144, "positions_from_the_learned_potential_A": [[-3.74, -9.39, 7.43], [-2.49, -10.11, 7.43], [-2.51, -10.12, 10.75], [-3.76, -9.4, 10.75], [-3.75, -9.39, 14.12], [-2.5, -10.11, 14.12], [-2.5, -10.11, 17.36], [-3.75, -9.39, 17.36], [-3.77, -9.38, 20.65], [-2.51, -10.11, 20.65], [-2.55, -10.1, 23.85], [-3.79, -9.36, 23.79], [-1.23, -9.39, 7.43], [-4.99, -10.11, 7.43], [-0.01, -10.12, 10.75], [-1.26, -9.4, 10.75], [-1.25, -9.39, 14.12], [-0.0, -10.11, 14.12], [-0.0, -10.11, 17.36], [-1.25, -9.39, 17.36], [-1.26, -9.38, 20.65], [-0.01, -10.11, 20.65], [-0.02, -10.1, 23.86], [-1.29, -9.38, 23.89], [-2.49, -7.22, 7.43], [-1.23, -7.95, 7.43], [-1.26, -7.96, 10.75], [-2.51, -7.23, 10.75], [-2.5, -7.22, 14.12], [-1.25, -7.95, 14.12], [-1.25, -7.95, 17.36], [-2.5, -7.22, 17.36], [-2.52, -7.22, 20.69], [-1.26, -7.94, 20.66], [-1.28, -7.92, 23.89], [-2.53, -7.19, 23.92], [-3.74, -5.06, 7.43], [-2.49, -5.78, 7.43], [-2.51, -5.79, 10.75], [-3.76, -5.07, 10.75], [-3.75, -5.06, 14.12], [-2.5, -5.78, 14.12], [-2.5, -5.78, 17.36], [-3.75, -5.06, 17.36], [-3.77, -5.05, 20.75], [-2.52, -5.77, 20.73], [-2.56, -5.75, 24.14], [-3.79, -5.05, 24.29], [-4.99, -7.22, 7.43], [-3.74, -7.95, 7.43], [-3.76, -7.96, 10.75], [-0.01, -7.23, 10.75], [-0.0, -7.22, 14.12], [-3.75, -7.95, 14.12], [-3.75, -7.95, 17.36], [-0.0, -7.22, 17.36], [-0.01, -7.22, 20.69], [-3.77, -7.94, 20.66], [-3.79, -7.92, 23.89], [-0.04, -7.2, 23.93], [-1.23, -5.06, 7.43], [-4.99, -5.78, 7.43], [-0.01, -5.79, 10.75], [-1.26, -5.07, 10.75], [-1.25, -5.06, 14.12], [-0.0, -5.78, 14.12], [-0.0, -5.78, 17.36], [-1.25, -5.06, 17.36], [-1.26, -5.05, 20.75], [-0.01, -5.77, 20.73], [-0.02, -5.75, 24.16], [-1.29, -5.04, 24.28], [-2.49, -2.89, 7.43], [-1.23, -3.61, 7.43], [-1.26, -3.62, 10.75], [-2.51, -2.9, 10.75], [-2.5, -2.89, 14.12], [-1.25, -3.61, 14.12], [-1.25, -3.61, 17.36], [-2.5, -2.89, 17.36], [-2.52, -2.88, 20.77], [-1.26, -3.61, 20.77], [-1.28, -3.57, 24.36], [-2.52, -2.86, 24.41], [-3.74, -0.72, 7.43], [-2.49, -1.44, 7.43], [-2.51, -1.45, 10.75], [-3.76, -0.73, 10.75], [-3.75, -0.72, 14.12], [-2.5, -1.44, 14.12], [-2.5, -1.44, 17.36], [-3.75, -0.72, 17.36], [-3.77, -0.72, 20.73], [-2.51, -1.44, 20.75], [-2.55, -1.44, 24.2], [-3.79, -0.73, 23.98], [-4.99, -2.89, 7.43], [-3.74, -3.61, 7.43], [-3.76, -3.62, 10.75], [-0.01, -2.9, 10.75], [-5.0, -2.89, 14.12], [-3.75, -3.61, 14.12], [-3.75, -3.61, 17.36], [-5.0, -2.89, 17.36], [-0.01, -2.88, 20.77], [-3.77, -3.61, 20.77], [-3.78, -3.62, 24.84], [-0.04, -2.86, 24.45], [-1.23, -0.72, 7.43], [-4.99, -1.44, 7.43], [-0.01, -1.45, 10.75], [-1.26, -0.73, 10.75], [-1.25, -0.72, 14.12], [-0.0, -1.44, 14.12], [-0.0, -1.44, 17.36], [-1.25, -0.72, 17.36], [-1.26, -0.72, 20.73], [-0.01, -1.44, 20.75], [-0.02, -1.44, 24.23], [-1.29, -0.69, 24.23], [-2.49, -11.56, 7.43], [-1.23, -12.28, 7.43], [-1.26, -12.29, 10.75], [-2.51, -11.57, 10.75], [-2.5, -11.56, 14.12], [-1.25, -12.28, 14.12], [-1.25, -12.28, 17.36], [-2.5, -11.56, 17.36], [-2.52, -11.55, 20.67], [-1.26, -12.27, 20.68], [-1.28, -12.26, 23.99], [-2.54, -11.55, 23.89], [-4.99, -11.56, 7.43], [-3.74, -12.28, 7.43], [-3.76, -12.29, 10.75], [-0.01, -11.57, 10.75], [-5.0, -11.56, 14.12], [-3.75, -12.28, 14.12], [-3.75, -12.28, 17.36], [-5.0, -11.56, 17.36], [-0.01, -11.55, 20.67], [-3.77, -12.27, 20.69], [-3.79, -12.29, 23.93], [-0.03, -11.55, 23.91], [-4.36, -0.44, 46.14], [-1.16, -0.44, 46.33], [-1.69, -2.07, 45.61], [-3.58, -2.07, 45.52], [-1.09, -2.07, 43.76], [-4.22, -2.07, 43.69], [-3.65, -0.44, 42.91], [-1.69, -0.44, 42.87], [-4.21, -0.44, 41.03], [-1.16, -0.44, 40.99], [-1.71, -2.06, 40.15], [-3.6, -2.07, 40.13], [-1.09, -2.07, 38.37], [-4.21, -2.06, 38.35], [-3.66, -0.44, 37.51], [-1.71, -0.44, 37.47], [-4.21, -0.44, 35.64], [-1.16, -0.44, 35.59], [-1.71, -2.06, 34.76], [-3.6, -2.07, 34.73], [-1.09, -2.07, 32.98], [-4.21, -2.06, 32.95], [-3.66, -0.44, 32.11], [-1.71, -0.44, 32.07], [-4.19, -0.45, 30.23], [-1.15, -0.46, 30.19], [-1.72, -2.07, 29.4], [-3.6, -2.1, 29.32], [-1.08, -2.08, 27.57], [-4.2, -2.06, 27.5], [-3.64, -0.44, 26.84], [-1.82, -0.44, 26.88], [-4.36, -3.69, 46.14], [-1.16, -3.69, 46.33], [-1.69, -5.32, 45.61], [-3.58, -5.32, 45.52], [-1.09, -5.32, 43.76], [-4.22, -5.32, 43.69], [-3.65, -3.69, 42.91], [-1.69, -3.69, 42.87], [-4.21, -3.69, 41.03], [-1.16, -3.69, 40.99], [-1.71, -5.32, 40.15], [-3.6, -5.32, 40.13], [-1.09, -5.32, 38.37], [-4.21, -5.32, 38.35], [-3.66, -3.69, 37.51], [-1.71, -3.69, 37.47], [-4.21, -3.69, 35.64], [-1.16, -3.69, 35.59], [-1.71, -5.32, 34.76], [-3.6, -5.32, 34.73], [-1.09, -5.32, 32.98], [-4.21, -5.32, 32.95], [-3.66, -3.69, 32.11], [-1.71, -3.69, 32.07], [-4.2, -3.69, 30.25], [-1.15, -3.69, 30.2], [-1.72, -5.3, 29.41], [-3.6, -5.28, 29.31], [-1.08, -5.3, 27.58], [-4.21, -5.33, 27.49], [-3.68, -3.7, 26.57], [-1.82, -3.68, 26.88], [-4.36, -6.94, 46.14], [-1.16, -6.94, 46.33], [-1.69, -8.57, 45.61], [-3.58, -8.57, 45.52], [-1.09, -8.57, 43.76], [-4.22, -8.57, 43.69], [-3.65, -6.94, 42.91], [-1.69, -6.94, 42.87], [-4.21, -6.94, 41.03], [-1.16, -6.94, 40.99], [-1.71, -8.57, 40.15], [-3.6, -8.57, 40.13], [-1.09, -8.57, 38.37], [-4.21, -8.57, 38.35], [-3.66, -6.94, 37.51], [-1.71, -6.94, 37.47], [-4.21, -6.94, 35.64], [-1.16, -6.94, 35.59], [-1.71, -8.57, 34.76], [-3.6, -8.57, 34.73], [-1.09, -8.57, 32.98], [-4.21, -8.57, 32.95], [-3.66, -6.94, 32.11], [-1.71, -6.94, 32.07], [-4.19, -6.93, 30.23], [-1.15, -6.93, 30.19], [-1.72, -8.57, 29.43], [-3.59, -8.56, 29.37], [-1.07, -8.57, 27.6], [-4.19, -8.58, 27.54], [-3.66, -6.95, 26.83], [-1.85, -6.95, 27.0], [-4.36, -10.19, 46.14], [-1.16, -10.19, 46.33], [-1.69, -11.82, 45.61], [-3.58, -11.82, 45.52], [-1.09, -11.82, 43.76], [-4.22, -11.82, 43.69], [-3.65, -10.19, 42.91], [-1.69, -10.19, 42.87], [-4.21, -10.19, 41.03], [-1.16, -10.19, 40.99], [-1.71, -11.82, 40.15], [-3.6, -11.82, 40.13], [-1.09, -11.82, 38.37], [-4.21, -11.82, 38.35], [-3.66, -10.19, 37.51], [-1.71, -10.19, 37.47], [-4.21, -10.19, 35.64], [-1.16, -10.19, 35.59], [-1.71, -11.82, 34.76], [-3.6, -11.82, 34.73], [-1.09, -11.82, 32.98], [-4.21, -11.82, 32.95], [-3.66, -10.19, 32.11], [-1.71, -10.19, 32.07], [-4.19, -10.2, 30.25], [-1.15, -10.2, 30.19], [-1.72, -11.83, 29.41], [-3.59, -11.82, 29.37], [-1.07, -11.82, 27.57], [-4.18, -11.82, 27.53], [-3.66, -10.19, 26.82], [-1.85, -10.19, 26.98]], "relaxed_positions_A": [[-3.74, -9.39, 7.43], [-2.49, -10.11, 7.43], [-2.51, -10.12, 10.75], [-3.76, -9.4, 10.75], [-3.75, -9.39, 14.12], [-2.5, -10.11, 14.12], [-2.5, -10.11, 17.36], [-3.75, -9.39, 17.36], [-3.76, -9.38, 20.62], [-2.51, -10.1, 20.62], [-2.54, -10.1, 23.83], [-3.78, -9.37, 23.76], [-1.23, -9.39, 7.43], [-4.99, -10.11, 7.43], [-0.01, -10.12, 10.75], [-1.26, -9.4, 10.75], [-1.25, -9.39, 14.12], [0.0, -10.11, 14.12], [0.0, -10.11, 17.36], [-1.25, -9.39, 17.36], [-1.26, -9.38, 20.62], [-0.01, -10.1, 20.62], [-0.01, -10.1, 23.84], [-1.28, -9.38, 23.89], [-2.49, -7.22, 7.43], [-1.23, -7.95, 7.43], [-1.26, -7.96, 10.75], [-2.51, -7.23, 10.75], [-2.5, -7.22, 14.12], [-1.25, -7.95, 14.12], [-1.25, -7.95, 17.36], [-2.5, -7.22, 17.36], [-2.51, -7.21, 20.66], [-1.26, -7.94, 20.64], [-1.27, -7.92, 23.86], [-2.52, -7.2, 23.89], [-3.74, -5.06, 7.43], [-2.49, -5.78, 7.43], [-2.51, -5.79, 10.75], [-3.76, -5.07, 10.75], [-3.75, -5.06, 14.12], [-2.5, -5.78, 14.12], [-2.5, -5.78, 17.36], [-3.75, -5.06, 17.36], [-3.76, -5.05, 20.73], [-2.51, -5.77, 20.71], [-2.54, -5.75, 24.1], [-3.78, -5.05, 24.26], [-4.99, -7.22, 7.43], [-3.74, -7.95, 7.43], [-3.76, -7.96, 10.75], [-0.01, -7.23, 10.75], [0.0, -7.22, 14.12], [-3.75, -7.95, 14.12], [-3.75, -7.95, 17.36], [0.0, -7.22, 17.36], [-0.01, -7.21, 20.66], [-3.76, -7.94, 20.64], [-3.78, -7.92, 23.85], [-0.02, -7.2, 23.9], [-1.23, -5.06, 7.43], [-4.99, -5.78, 7.43], [-0.01, -5.79, 10.75], [-1.26, -5.07, 10.75], [-1.25, -5.06, 14.12], [0.0, -5.78, 14.12], [0.0, -5.78, 17.36], [-1.25, -5.06, 17.36], [-1.26, -5.05, 20.73], [-0.01, -5.77, 20.71], [-0.0, -5.76, 24.12], [-1.27, -5.04, 24.26], [-2.49, -2.89, 7.43], [-1.23, -3.61, 7.43], [-1.26, -3.62, 10.75], [-2.51, -2.9, 10.75], [-2.5, -2.89, 14.12], [-1.25, -3.61, 14.12], [-1.25, -3.61, 17.36], [-2.5, -2.89, 17.36], [-2.51, -2.88, 20.75], [-1.26, -3.6, 20.76], [-1.26, -3.58, 24.3], [-2.51, -2.86, 24.38], [-3.74, -0.72, 7.43], [-2.49, -1.44, 7.43], [-2.51, -1.45, 10.75], [-3.76, -0.73, 10.75], [-3.75, -0.72, 14.12], [-2.5, -1.44, 14.12], [-2.5, -1.44, 17.36], [-3.75, -0.72, 17.36], [-3.76, -0.71, 20.7], [-2.51, -1.44, 20.72], [-2.54, -1.45, 24.16], [-3.78, -0.73, 23.94], [-4.99, -2.89, 7.43], [-3.74, -3.61, 7.43], [-3.76, -3.62, 10.75], [-0.01, -2.9, 10.75], [-5.0, -2.89, 14.12], [-3.75, -3.61, 14.12], [-3.75, -3.61, 17.36], [-5.0, -2.89, 17.36], [-0.01, -2.88, 20.75], [-3.76, -3.6, 20.74], [-3.77, -3.63, 24.78], [-0.02, -2.86, 24.4], [-1.23, -0.72, 7.43], [-4.99, -1.44, 7.43], [-0.01, -1.45, 10.75], [-1.26, -0.73, 10.75], [-1.25, -0.72, 14.12], [0.0, -1.44, 14.12], [0.0, -1.44, 17.36], [-1.25, -0.72, 17.36], [-1.26, -0.71, 20.7], [-0.01, -1.44, 20.72], [-0.01, -1.45, 24.18], [-1.28, -0.7, 24.2], [-2.49, -11.56, 7.43], [-1.23, -12.28, 7.43], [-1.26, -12.29, 10.75], [-2.51, -11.57, 10.75], [-2.5, -11.56, 14.12], [-1.25, -12.28, 14.12], [-1.25, -12.28, 17.36], [-2.5, -11.56, 17.36], [-2.51, -11.55, 20.64], [-1.26, -12.27, 20.66], [-1.27, -12.26, 23.96], [-2.53, -11.55, 23.87], [-4.99, -11.56, 7.43], [-3.74, -12.28, 7.43], [-3.76, -12.29, 10.75], [-0.01, -11.57, 10.75], [-5.0, -11.56, 14.12], [-3.75, -12.28, 14.12], [-3.75, -12.28, 17.36], [-5.0, -11.56, 17.36], [-0.01, -11.55, 20.64], [-3.76, -12.27, 20.66], [-3.78, -12.29, 23.9], [-0.02, -11.55, 23.88], [-4.38, -0.44, 46.11], [-1.18, -0.44, 46.29], [-1.71, -2.07, 45.58], [-3.6, -2.07, 45.49], [-1.11, -2.07, 43.72], [-4.23, -2.07, 43.66], [-3.67, -0.44, 42.87], [-1.71, -0.44, 42.84], [-4.23, -0.44, 41.0], [-1.18, -0.44, 40.95], [-1.73, -2.07, 40.12], [-3.61, -2.07, 40.09], [-1.11, -2.07, 38.34], [-4.23, -2.06, 38.31], [-3.68, -0.44, 37.48], [-1.72, -0.44, 37.43], [-4.23, -0.44, 35.6], [-1.18, -0.44, 35.56], [-1.73, -2.07, 34.72], [-3.61, -2.07, 34.7], [-1.11, -2.07, 32.94], [-4.23, -2.06, 32.92], [-3.68, -0.44, 32.08], [-1.72, -0.44, 32.03], [-4.21, -0.45, 30.19], [-1.17, -0.45, 30.16], [-1.73, -2.07, 29.35], [-3.61, -2.1, 29.29], [-1.09, -2.08, 27.53], [-4.21, -2.06, 27.45], [-3.64, -0.44, 26.81], [-1.81, -0.44, 26.8], [-4.38, -3.69, 46.11], [-1.18, -3.69, 46.29], [-1.71, -5.32, 45.58], [-3.6, -5.32, 45.49], [-1.11, -5.32, 43.72], [-4.23, -5.32, 43.66], [-3.67, -3.69, 42.87], [-1.71, -3.69, 42.84], [-4.23, -3.69, 41.0], [-1.18, -3.69, 40.95], [-1.73, -5.32, 40.12], [-3.61, -5.32, 40.09], [-1.11, -5.32, 38.34], [-4.23, -5.32, 38.31], [-3.68, -3.69, 37.48], [-1.72, -3.69, 37.43], [-4.23, -3.69, 35.6], [-1.18, -3.69, 35.56], [-1.73, -5.32, 34.72], [-3.61, -5.32, 34.7], [-1.11, -5.32, 32.94], [-4.23, -5.32, 32.92], [-3.68, -3.69, 32.08], [-1.72, -3.69, 32.03], [-4.22, -3.69, 30.21], [-1.17, -3.68, 30.17], [-1.73, -5.3, 29.36], [-3.61, -5.28, 29.29], [-1.09, -5.29, 27.55], [-4.22, -5.32, 27.45], [-3.69, -3.7, 26.55], [-1.82, -3.68, 26.82], [-4.38, -6.94, 46.11], [-1.18, -6.94, 46.29], [-1.71, -8.57, 45.58], [-3.6, -8.57, 45.49], [-1.11, -8.57, 43.72], [-4.23, -8.57, 43.66], [-3.67, -6.94, 42.87], [-1.71, -6.94, 42.84], [-4.23, -6.94, 41.0], [-1.18, -6.94, 40.95], [-1.73, -8.57, 40.12], [-3.61, -8.57, 40.09], [-1.11, -8.57, 38.34], [-4.23, -8.57, 38.31], [-3.68, -6.94, 37.48], [-1.72, -6.94, 37.43], [-4.23, -6.94, 35.6], [-1.18, -6.94, 35.56], [-1.73, -8.57, 34.72], [-3.61, -8.57, 34.7], [-1.11, -8.57, 32.94], [-4.23, -8.57, 32.92], [-3.68, -6.94, 32.08], [-1.72, -6.94, 32.03], [-4.21, -6.93, 30.19], [-1.17, -6.93, 30.16], [-1.73, -8.57, 29.37], [-3.61, -8.57, 29.35], [-1.08, -8.56, 27.56], [-4.2, -8.58, 27.5], [-3.66, -6.95, 26.83], [-1.85, -6.94, 26.92], [-4.38, -10.19, 46.11], [-1.18, -10.19, 46.29], [-1.71, -11.82, 45.58], [-3.6, -11.82, 45.49], [-1.11, -11.82, 43.72], [-4.23, -11.82, 43.66], [-3.67, -10.19, 42.87], [-1.71, -10.19, 42.84], [-4.23, -10.19, 41.0], [-1.18, -10.19, 40.95], [-1.73, -11.82, 40.12], [-3.61, -11.82, 40.09], [-1.11, -11.82, 38.34], [-4.23, -11.82, 38.31], [-3.68, -10.19, 37.48], [-1.72, -10.19, 37.43], [-4.23, -10.19, 35.6], [-1.18, -10.19, 35.56], [-1.73, -11.82, 34.72], [-3.61, -11.82, 34.7], [-1.11, -11.82, 32.94], [-4.23, -11.82, 32.92], [-3.68, -10.19, 32.08], [-1.72, -10.19, 32.03], [-4.21, -10.2, 30.2], [-1.17, -10.2, 30.16], [-1.73, -11.83, 29.35], [-3.61, -11.82, 29.34], [-1.07, -11.83, 27.53], [-4.19, -11.82, 27.49], [-3.65, -10.19, 26.8], [-1.83, -10.19, 26.89]], "largest_force_eV_per_A": 0.058}, "run_times": ["structure search with the learned potential PET-MAD and D3 (272 atoms): 1,919 s on 16 vCPUs (AMD EPYC).", "r²SCAN+rVV10 potentials and edges of a bulk crystal in our DFT code, 2 runs (4 to 8 atoms): 3 to 5 s each on 16 vCPUs (AMD EPYC).", "HSE06 band edges of a bulk crystal in our DFT code, 2 runs (4 to 8 atoms): 4 to 7 s each on 16 vCPUs (AMD EPYC).", "r²SCAN+rVV10 relaxation of a slab in our DFT code, 3 runs (128 to 272 atoms): 75 to 721 s each on 16 vCPUs (AMD EPYC, Intel Xeon).", "r²SCAN+rVV10 single point of a slab in our DFT code, 3 runs (128 to 272 atoms): 32 to 212 s each on 16 vCPUs (AMD EPYC)."]}